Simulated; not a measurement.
{"property": "segregation of a dopant, solute or vacancy to a planar fault", "host": "RuAl", "host_structure": "B2", "fault": "antiphase boundary on (1 1 0), with a shift of 1/2[1 -1 1]", "guest": "Ti on a site of Ru", "series": ["Guests on sites of Ru at the antiphase boundary on (1 1 0), with a shift of 1/2[1 -1 1] in B2 RuAl"], "definition": "A segregation energy is that of the cell with the guest at a site, less that with it at the reference, 11.6 Å from the fault's middle. A negative one means that the fault binds the guest. As the clean fault relaxed, its two sides moved 0.6 Å sideways from the ideal structure's.", "method": "r²SCAN in our DFT code, with plane waves and PAW, in a fixed periodic cell of 132 sites, in which the faults lie 23 Å apart and the guest 8.4 Å from its images. The learned potential PET-MAD, which knows no charge, relaxed 15 starts, with the guest or its neighbours pushed off each site. r²SCAN relaxed every atom, from each ideal site, keeping each start's symmetry. The plane waves faded out smoothly about a cutoff of 450 eV, with Gaussian smearing of 0.2 eV, and energies are taken to zero width. It was relaxed on 3×3×1 k-points, and its energy is on 9×8×2. Our DFT code's search for lower electronic states ran on each final structure, on the coarser mesh, and included magnetic ones. PBEsol and RPBE repeated the main sites as single points on r²SCAN's structures, at 360 and 360 eV. The structures were scaled by 0.998 for PBEsol and 1.013 for RPBE, which brings the pure host to that functional's own volume. As one of a random few per cent, r²SCAN's single points were repeated in VASP 6.6.1, at 520 eV and from our DFT code's moments, on the coarser mesh and with our DFT code's change to the finer one added. There is no spin–orbit coupling, and no vibration or temperature. Neighbours are listed out to 3.15 Å, or to 1.22 times the nearest one's distance if that is more.", "known_errors": "These segregation energies haven't been checked against measurements. Wider or longer cells, or denser k-meshes, moved the energies of ten substitutional solutes in nonmagnetic elemental metals by 0.005 eV (5%) on average, and at most by 0.02. Larger cells weren't tried in compounds. A search with three times the starts and no symmetry changed one of 13 cases drawn at random, none of them an interstitial, by over 0.01 eV. That was Ni in TiN, by 0.06, which can leave its site in several directions. A metal's expansion is an estimate, corrected by the finer mesh's stress and a guessed stiffness, and can differ by 0.05 Å from its relaxed structure's.", "segregation_energy_on_the_site_nearest_the_fault's_middle_eV": {"r2SCAN": 0.017, "PBEsol": -0.08, "RPBE": -0.047, "r2SCAN in VASP": 0.009}, "agreement": "The methods disagree on the sign. They span 0.097, or 254% of their mean size.", "lowest_site_near_the_fault": {"height_ang": -5.28, "segregation_energy_eV": {"r2SCAN": -0.042, "PBEsol": -0.05, "RPBE": -0.041, "r2SCAN in VASP": -0.043}}, "sites": [{"height_ang": -0.97, "segregation_energy_eV": {"r2SCAN": 0.017, "PBEsol": -0.08, "RPBE": -0.047, "r2SCAN in VASP": 0.009}, "r2SCAN": {"without_the_guest": {"neighbours_ang": "2 Al at 2.578, 2 Al at 2.598, 2 Ru at 2.627, 2 Al at 2.670, 1 Al at 2.761, 2 Ru at 2.983, 1 Ru at 3.026, 1 Ru at 3.058"}, "neighbours_ang": "2 Ru at 2.582, 2 Al at 2.657, 1 Ru at 2.767, 3 Al at 2.772, 1 Al at 2.775, 1 Al at 2.887, 1 Ru at 2.972, 1 Ru at 2.983, 1 Ru at 3.070", "move_off_the_site_ang": 0.13, "segregation_on_the_coarser_mesh_eV": 0.038}}, {"height_ang": -3.16, "segregation_energy_eV": {"r2SCAN": 0.239, "PBEsol": 0.191, "RPBE": 0.202, "r2SCAN in VASP": 0.24}, "r2SCAN": {"without_the_guest": {"neighbours_ang": "2 Al at 2.525, 4 Al at 2.583, 2 Al at 2.588, 3 Ru at 2.983, 1 Ru at 2.998, 1 Ru at 3.026, 1 Ru at 3.058"}, "neighbours_ang": "2 Al at 2.678, 1 Ru at 2.680, 1 Ru at 2.690, 3 Al at 2.724, 1 Al at 2.729, 2 Al at 2.774, 1 Ru at 2.861, 1 Ru at 2.867, 1 Ru at 3.108, 1 Ru at 3.135", "move_off_the_site_ang": 0.18, "segregation_on_the_coarser_mesh_eV": 0.264}}, {"height_ang": -5.28, "segregation_energy_eV": {"r2SCAN": -0.042, "PBEsol": -0.05, "RPBE": -0.041, "r2SCAN in VASP": -0.043}, "r2SCAN": {"without_the_guest": {"neighbours_ang": "2 Al at 2.574, 4 Al at 2.580, 2 Al at 2.585, 3 Ru at 2.982, 2 Ru at 2.986, 1 Ru at 2.998"}, "neighbours_ang": "3 Al at 2.730, 2 Al at 2.735, 1 Al at 2.738, 2 Al at 2.750, 1 Ru at 2.809, 1 Ru at 2.818, 2 Ru at 2.825, 1 Ru at 2.904, 1 Ru at 2.920", "move_off_the_site_ang": 0.04, "segregation_on_the_coarser_mesh_eV": -0.036}}, {"height_ang": -9.5, "segregation_energy_eV": {"r2SCAN": -0.018}, "r2SCAN": {"without_the_guest": {"neighbours_ang": "8 Al at 2.584, 5 Ru at 2.982, 1 Ru at 2.985"}, "neighbours_ang": "3 Al at 2.734, 2 Al at 2.740, 3 Al at 2.747, 1 Ru at 2.805, 1 Ru at 2.825, 1 Ru at 2.843, 2 Ru at 2.862, 1 Ru at 2.872", "move_off_the_site_ang": 0.01, "segregation_on_the_coarser_mesh_eV": -0.032}}, {"height_ang": -11.61, "role": "the reference", "stands_at_eV": 0.0, "r2SCAN": {"without_the_guest": {"neighbours_ang": "8 Al at 2.583, 6 Ru at 2.983"}, "neighbours_ang": "4 Al at 2.734, 4 Al at 2.743, 2 Ru at 2.822, 2 Ru at 2.857, 2 Ru at 2.865", "move_off_the_site_ang": 0.0}}], "relaxation_volume_at_the_reference_from_the_cell's_pressure_r2SCAN_ang3": 5.0, "clean_fault_r2SCAN": {"energy_mJ_per_m2": 610, "expansion_along_the_normal_ang": 0.17, "volume_for_each_site_ang3": 13.37}, "perfect_crystal_r2SCAN": {"space_group": "Pm-3m (221)", "unstrained_cell_to_which_the_indices_refer": {"a_ang": 2.983, "b_ang": 2.983, "c_ang": 2.983, "alpha": 90.0, "beta": 90.0, "gamma": 90.0}, "bulk_modulus_at_fixed_shape_and_sites_GPa": 220}, "structures_r2SCAN": {"about": "The atoms are those nearest the guest, in Å from it, with z along the fault's normal.", "cell_ang": [[0.0, 8.438, 0.0], [-8.95, 0.0, 0.0], [-1.492, 0.559, 23.374]], "at_a_height_of_-0.97_ang": ["Ti 0.000 0.000 0.000", "Ru 1.497 0.391 2.067", "Ru -1.499 0.388 2.067", "Al -1.603 2.116 -0.087", "Al 1.610 2.114 -0.087", "Ru 0.004 1.885 -2.026", "Al -1.557 -0.165 -2.285", "Al 1.564 -0.165 -2.284", "Al -1.566 -2.282 -0.162", "Al 1.575 -2.280 -0.161", "Al 0.000 -1.728 2.313", "Ru -2.968 -0.131 -0.061", "Ru 2.980 -0.130 -0.057", "Ru 0.003 -2.221 -2.119", "Al -0.002 2.471 2.236", "Al 2.979 -1.719 2.255", "Al -2.985 -1.716 2.254", "Ru 0.005 4.119 0.006", "Ru -2.979 1.968 -2.193", "Ru 2.985 1.968 -2.192", "Ru 0.005 -0.137 -4.294", "Al -0.003 0.415 4.284", "Ru -2.990 -2.273 -2.219", "Ru 2.997 -2.272 -2.218", "Al 2.997 2.510 2.277", "Al -3.000 2.507 2.276", "Ru 1.486 -3.819 2.111", "Ru -1.487 -3.818 2.112"], "at_the_reference": ["Ti 0.000 0.000 0.000", "Al -1.573 2.236 0.000", "Al -1.574 -2.236 0.001", "Al 1.574 2.236 -0.001", "Al 1.573 -2.236 0.000", "Al -1.571 -0.003 2.246", "Al 1.571 0.003 -2.246", "Al -1.573 0.003 -2.249", "Al 1.573 -0.003 2.249", "Ru 2.822 0.000 0.002", "Ru -2.822 0.000 -0.002", "Ru -0.003 -2.017 -2.023", "Ru 0.003 2.017 2.023", "Ru -0.003 2.026 -2.025", "Ru 0.003 -2.026 2.025", "Ru 0.000 -4.219 0.000", "Ru -2.986 2.107 2.114", "Ru 2.986 -2.107 -2.114", "Ru 2.991 2.106 2.115", "Ru -2.991 -2.106 -2.115", "Ru -2.987 -2.114 2.115", "Ru 2.987 2.114 -2.115", "Ru -2.991 2.114 -2.115", "Ru 2.991 -2.114 2.115", "Ru -0.002 0.001 -4.241", "Ru 0.002 -0.001 4.241"]}, "run_times": ["r²SCAN relaxation of the perfect crystal, in our DFT code (2 atoms): 15 s on 8 vCPUs (AMD EPYC).", "a search of a boundary's structures on the learned potential PET-MAD (22 atoms): 35 s on 16 vCPUs (Intel Xeon).", "r²SCAN relaxation of a fault, with single points of it and of the perfect crystal, in our DFT code (22 atoms): 581 s on 16 vCPUs (AMD EPYC).", "a search of a guest's sites and forms on the learned potential PET-MAD (132 atoms): 42 s on 16 vCPUs (AMD EPYC).", "r²SCAN runs of the wide cell without a guest, in our DFT code, 2 runs (132 atoms): 255 to 456 s each on 16 vCPUs (AMD EPYC).", "r²SCAN relaxation and single point of a guest at one site, in our DFT code, 5 runs (132 atoms): 1,147 to 2,734 s each on 16 vCPUs (AMD EPYC, Intel Xeon).", "PBEsol search for the perfect crystal's volume, in our DFT code (2 atoms): 6 s on 8 vCPUs (AMD EPYC).", "PBEsol single points on r²SCAN's structures, in our DFT code, 4 runs (132 atoms): 521 to 1,099 s each on 16 vCPUs (AMD EPYC, Intel Xeon).", "RPBE search for the perfect crystal's volume, in our DFT code (2 atoms): 9 s on 8 vCPUs (AMD EPYC).", "RPBE single points on r²SCAN's structures, in our DFT code, 4 runs (132 atoms): 530 to 1,129 s each on 16 vCPUs (AMD EPYC, Intel Xeon)."]}